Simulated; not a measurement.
{"series": "Wet etching by HF₂⁻, with 3 further water molecules: SiH₂ in a ring of SiH₂", "what_changes": "the ring's size", "about": "These values are gathered from the members' own records, and the series may have further members that aren't given here. A pair of members is compared in the methods that have both. The methods disagree on it if two put it in opposite orders, each by more than any stated margin, and it's otherwise too close to tell if one is within that margin. Signs are counted likewise. A percentage is null where the mean size is within the margin. Agreement between methods doesn't show that they're right.", "quantities": [{"quantity": "the free-energy barrier at 25 °C, in kJ/mol, as the largest rise from the separate reactants, their complex or an intermediate", "methods_and_checks": ["Each cluster is a free molecule, whose name gives the bond that breaks after a dash, or as atoms 1 and 2 of its SMILES, and one step's rate isn't a film's etch rate. The functionals' values are def2-TZVPD single points by PySCF 2.15.1, in SMD water unless another continuum is named, on B3LYP-D4's structures, which a learned potential proposed, and with B3LYP-D4's vibrations. Any CCSD(T) is Psi4 1.11's DLPNO, with MP2's correction to the basis limit and ωB97M-V's solvation. The separate reactants are the cluster alone, and the etchant with its waters, each at 1 mol/L but for water, which is pure. Every method's barrier is along the path whose top is the lowest found by ωB97M-V, though it may start from a minimum beside that path, and every method's highest free energy is on that same path, which needn't be the lowest by the other methods. These calculations missed their check against measurements. ωB97M-V's barriers are 13 kJ/mol (17%) off on average for molecules in water, and order 49 of 53 clearly different pairs rightly, but its differences are about as far off as the measured ones are large. Against films' etch rates it's 27 kJ/mol (30%) off for Si, Ge and their compounds, and 44 (54%) too low for metals' oxides. It orders only 24 of 35 clear pairs of films rightly, and wrongly makes nitride faster than silica in dilute HF, and Ge slower than Si in H₂O₂."], "members": [{"member": "SiH₂–SiH₂ in the ring SiH₂(SiH₂)₃", "note": "Associative.", "ωB97M-V": 65.1, "PBE0-D3(BJ)": 67.6, "r²SCAN-D4": 64.6, "LC-ωPBE-D3(BJ)": 81.6, "CCSD(T)": 76.3, "ωB97M-V in C-PCM": 60.1}, {"member": "SiH₂–SiH₂ in the ring SiH₂(SiH₂)₄", "note": "Associative. Its record lists a doubt.", "ωB97M-V": 88.0, "PBE0-D3(BJ)": 99.3, "r²SCAN-D4": 89.3, "LC-ωPBE-D3(BJ)": 114.8, "ωB97M-V in C-PCM": 83.4}, {"member": "SiH₂–SiH₂ in the ring SiH₂(SiH₂)₅", "note": "Associative.", "ωB97M-V": 111.6, "PBE0-D3(BJ)": 113.5, "r²SCAN-D4": 101.5, "LC-ωPBE-D3(BJ)": 128.7, "ωB97M-V in C-PCM": 111.4}], "agreement": {"margin": 4.0, "all methods": {"on_each_member's_sign": {"agree": 3, "disagree": 0}, "on_each_pair's_order": {"agree": 3, "disagree": 0}}, "PBE0-D3(BJ) against ωB97M-V": {"on_each_member's_sign": {"agree": 3, "disagree": 0}, "on_each_pair's_order": {"agree": 3, "disagree": 0}, "mean_difference": 5.23, "mean_absolute_difference_as_percent_of_the_mean_size": 5.9, "mean_absolute_difference_in_changes_between_members_as_percent_of_their_mean_size": 20.2}, "r²SCAN-D4 against ωB97M-V": {"on_each_member's_sign": {"agree": 3, "disagree": 0}, "on_each_pair's_order": {"agree": 3, "disagree": 0}, "mean_difference": -3.1, "mean_absolute_difference_as_percent_of_the_mean_size": 4.5, "mean_absolute_difference_in_changes_between_members_as_percent_of_their_mean_size": 24.5}, "LC-ωPBE-D3(BJ) against ωB97M-V": {"on_each_member's_sign": {"agree": 3, "disagree": 0}, "on_each_pair's_order": {"agree": 3, "disagree": 0}, "mean_difference": 20.1, "mean_absolute_difference_as_percent_of_the_mean_size": 22.8, "mean_absolute_difference_in_changes_between_members_as_percent_of_their_mean_size": 22.2}, "ωB97M-V in C-PCM against ωB97M-V": {"on_each_member's_sign": {"agree": 3, "disagree": 0}, "on_each_pair's_order": {"agree": 3, "disagree": 0}, "mean_difference": -3.27, "mean_absolute_difference_as_percent_of_the_mean_size": 3.7, "mean_absolute_difference_in_changes_between_members_as_percent_of_their_mean_size": 10.3}}}, {"quantity": "the path's highest free energy above the separate reactants at 25 °C, in kJ/mol", "methods_and_checks": ["Each cluster is a free molecule, whose name gives the bond that breaks after a dash, or as atoms 1 and 2 of its SMILES, and one step's rate isn't a film's etch rate. The functionals' values are def2-TZVPD single points by PySCF 2.15.1, in SMD water unless another continuum is named, on B3LYP-D4's structures, which a learned potential proposed, and with B3LYP-D4's vibrations. Any CCSD(T) is Psi4 1.11's DLPNO, with MP2's correction to the basis limit and ωB97M-V's solvation. The separate reactants are the cluster alone, and the etchant with its waters, each at 1 mol/L but for water, which is pure. Every method's barrier is along the path whose top is the lowest found by ωB97M-V, though it may start from a minimum beside that path, and every method's highest free energy is on that same path, which needn't be the lowest by the other methods. These calculations missed their check against measurements. ωB97M-V's barriers are 13 kJ/mol (17%) off on average for molecules in water, and order 49 of 53 clearly different pairs rightly, but its differences are about as far off as the measured ones are large. Against films' etch rates it's 27 kJ/mol (30%) off for Si, Ge and their compounds, and 44 (54%) too low for metals' oxides. It orders only 24 of 35 clear pairs of films rightly, and wrongly makes nitride faster than silica in dilute HF, and Ge slower than Si in H₂O₂."], "members": [{"member": "SiH₂–SiH₂ in the ring SiH₂(SiH₂)₃", "ωB97M-V": 65.1, "PBE0-D3(BJ)": 67.6, "r²SCAN-D4": 64.6, "LC-ωPBE-D3(BJ)": 81.6, "CCSD(T)": 76.3, "ωB97M-V in C-PCM": 60.1}, {"member": "SiH₂–SiH₂ in the ring SiH₂(SiH₂)₄", "ωB97M-V": 88.0, "PBE0-D3(BJ)": 99.3, "r²SCAN-D4": 89.3, "LC-ωPBE-D3(BJ)": 114.8, "ωB97M-V in C-PCM": 83.4}, {"member": "SiH₂–SiH₂ in the ring SiH₂(SiH₂)₅", "ωB97M-V": 111.6, "PBE0-D3(BJ)": 113.5, "r²SCAN-D4": 101.5, "LC-ωPBE-D3(BJ)": 128.7, "ωB97M-V in C-PCM": 111.4}], "agreement": {"margin": 4.0, "all methods": {"on_each_member's_sign": {"agree": 3, "disagree": 0}, "on_each_pair's_order": {"agree": 3, "disagree": 0}}, "PBE0-D3(BJ) against ωB97M-V": {"on_each_member's_sign": {"agree": 3, "disagree": 0}, "on_each_pair's_order": {"agree": 3, "disagree": 0}, "mean_difference": 5.23, "mean_absolute_difference_as_percent_of_the_mean_size": 5.9, "mean_absolute_difference_in_changes_between_members_as_percent_of_their_mean_size": 20.2}, "r²SCAN-D4 against ωB97M-V": {"on_each_member's_sign": {"agree": 3, "disagree": 0}, "on_each_pair's_order": {"agree": 3, "disagree": 0}, "mean_difference": -3.1, "mean_absolute_difference_as_percent_of_the_mean_size": 4.5, "mean_absolute_difference_in_changes_between_members_as_percent_of_their_mean_size": 24.5}, "LC-ωPBE-D3(BJ) against ωB97M-V": {"on_each_member's_sign": {"agree": 3, "disagree": 0}, "on_each_pair's_order": {"agree": 3, "disagree": 0}, "mean_difference": 20.1, "mean_absolute_difference_as_percent_of_the_mean_size": 22.8, "mean_absolute_difference_in_changes_between_members_as_percent_of_their_mean_size": 22.2}, "ωB97M-V in C-PCM against ωB97M-V": {"on_each_member's_sign": {"agree": 3, "disagree": 0}, "on_each_pair's_order": {"agree": 3, "disagree": 0}, "mean_difference": -3.27, "mean_absolute_difference_as_percent_of_the_mean_size": 3.7, "mean_absolute_difference_in_changes_between_members_as_percent_of_their_mean_size": 10.3}}}]}